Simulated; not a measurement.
{"material": "Pm-3m BaSnO₃(110) on R-3m BaGeF₆(01-12)", "family": "junctions of semiconductors and insulators", "design": {"substrate": "BaGeF6", "film": "BaSnO3", "fit": 1}, "method": "One abrupt interface between two stoichiometric slabs in vacuum, at 0 K, with the film strained to the substrate. Indices are on the axes of each space group's standard setting. Each crystal was relaxed beforehand in r²SCAN+rVV10 in VASP. The learned potential PET-MAD ranked its faces and endings, and with D3 chose the arrangement, and but for magnetic metals and some other magnets set the film's thinning and inner displacements and each slab's far face, which DFT holds as they are. r²SCAN+rVV10 in our DFT code (PAW, 480 eV, dipole correction) relaxed up to 6 Å on each side of the interface, and the same atoms of each slab alone, for up to three pairs of endings. The values are those of the pair with the highest work of separation less the cost of its two cuts, which is the potential's less what the bare slabs gain in DFT. Band edges are those of the unstrained bulk crystals in HSE06, plus any spin–orbit shift from r²SCAN in VASP, lined up by the atoms' potentials in each slab's middle, and followed to the interface along any field there.", "check_against_measurements": {"summary": "The valence offsets were compared with published measurements on 103 pairs, whatever face was measured, and the conduction offsets on 40, many of them derived from measured gaps. They were 0.91 and 0.93 eV off (root mean square). Half of the valence offsets were within 0.38 eV, but 19 missed by over 1 eV, and the worst by 3.9 eV. Sorted afterwards, those with a face that is said to be made neutral by a partly filled plane, or with a warning of a field, did no better than predicting no change, and those with a gap of over 6 eV were about 1.2 eV off. The work and the dipole are unchecked. About a fifth of the library was added after this comparison: most of its magnets, ordered alloys and semimetals, every crystal of over 24 atoms, and those with Pr, Nd or a noble gas.", "properties": {"valence offset": {"bar": "missed, with a mean error in a change of 0.92 eV, against a bar of 0.35 and 1.76 for predicting no change", "least_change_taken_as_resolved": "0.95 eV"}, "conduction offset": {"bar": "missed, with a mean error in a change of 0.70 eV, against a bar of 0.35 and 1.42 for predicting no change", "least_change_taken_as_resolved": "0.95 eV"}}}, "warnings": ["Nothing tests how far the two crystals would react in time, or whether this interface could be grown. Other faces, endings or oxygen contents can give very different values."], "caution": "Some of these results are doubtful; see the notes after them.", "substrate": {"formula": "BaGeF6", "space_group": "R-3m", "lattice_lengths_A": [7.271, 7.271, 7.058], "face": "(01-12)", "cells_in_the_ending": 1, "outer_planes_before_relaxing": "F, F₂ at 1.1 Å, BaGe at 1.6 Å, F₂ at 2.2 Å (the cut goes through a plane of F₂, and leaves it partly filled, with F)", "on_the_relaxed_bare_face": "each element's outermost atom lies at a depth of 0.0 Å for F, 1.5 Å for Ge and 1.8 Å for Ba", "hse06_gap_eV": 8.56, "r2scan_rvv10_gap_without_spin_orbit_coupling_eV": 7.0, "spin_orbit_coupling_included": true, "bare_ionisation_energy_eV": 10.54, "bare_electron_affinity_eV": 1.99}, "film": {"formula": "BaSnO3", "space_group": "Pm-3m", "lattice_lengths_A": [4.123, 4.123, 4.123], "face": "(110)", "cells_in_the_ending": 1, "outer_planes_before_relaxing": "O, BaSnO at 1.5 Å, O₂ at 2.9 Å (the cut goes through a plane of O₂, and leaves it partly filled, with O)", "on_the_relaxed_bare_face": "each element's outermost atom lies at a depth of 0.0 Å for O, 1.0 Å for Ba and 1.3 Å for Sn", "note": "The lattice lengths are the unstrained crystal's, and the bare levels the strained film's.", "hse06_gap_eV": 2.58, "r2scan_rvv10_gap_without_spin_orbit_coupling_eV": 1.63, "spin_orbit_coupling_included": true, "bare_ionisation_energy_eV": 7.61, "bare_electron_affinity_eV": 5.02}, "fit": "3 cells of BaSnO₃(110) on 2 of BaGeF₆(01-12), with [1-11] along [2-1-10], in 70.0 Å² and 201 atoms; the film is strained by +1.8% and −4.7% in the plane and +1.1% along its normal", "values": {"valence_offset_eV": 3.07, "conduction_offset_eV": -2.9, "work_of_separation_J_per_m2": 0.78, "shortest_distance_across_A": 2.2, "interface_dipole_eV": 0.14, "alignment": "straddling (type I), with the lower conduction edge in BaSnO₃ and the higher valence edge in BaSnO₃"}, "standard_errors": {}, "definitions": {"valence_offset_eV": "The film's valence edge less the substrate's.", "conduction_offset_eV": "The film's conduction edge less the substrate's.", "work_of_separation_J_per_m2": "The energy to part the interface into two relaxed slabs, with the film still strained.", "shortest_distance_across_A": "The shortest distance between an atom of the substrate and one of the film.", "interface_dipole_eV": "How far joining raises the film's levels against the substrate's, from where a common vacuum level puts them."}, "search": ["the learned potential PET-MAD, with D3's dispersion, relaxed 32 placings, and has a work of separation of 0.82 J/m² for this one", "BaGeF₆ ends, before relaxing and in one cell of its face, in F, F₂ at 1.1 Å, BaGe at 1.6 Å, F₂ at 2.2 Å (the cut goes through a plane of F₂, and leaves it partly filled, with F)", "BaSnO₃ ends, before relaxing and in one cell of its face, in O, BaSnO at 1.5 Å, O₂ at 2.9 Å (the cut goes through a plane of O₂, and leaves it partly filled, with O)"], "other_endings": [], "bonding": "shortest distance across 2.20 Å (Sn–F, the film's atom first); contacts within 1.17 times their covalent radii and 0.7 Å of both atoms' shortest: Sn–F 1.4 per nm² at 2.20 Å, O–Ba 2.9 per nm² at 2.57–2.58 Å, Ba–F 5.7 per nm² at 2.68–2.82 Å", "structure": {"cell_A": [[0.0, 7.271, 0.0], [-9.624, 0.0, 0.0], [0.0, 0.0, 53.76]], "symbols": "F F F Ba Ge F F F F F F Ba Ge F F F F F F Ba Ge F F F F F F Ba Ge F F F F F F Ba Ge F F F F F F Ba Ge F F F F F F Ba Ge F F F F F F Ba Ge F F F F F F Ba Ge F F F F F F Ba Ge F F F F F F Ba Ge F F F F F F Ba Ge F F F O Ba Sn O O O Ba Sn O O O Ba Sn O O O Ba Sn O O O Ba Sn O O O Ba Sn O O O Ba Sn O O O Ba Sn O O O Ba Sn O O O Ba Sn O O O Ba Sn O O O Ba Sn O O O Ba Sn O O O Ba Sn O O O Ba Sn O O O Ba Sn O O O Ba Sn O O O Ba Sn O O O Ba Sn O O O Ba Sn O O O Ba Sn O O", "substrate_atoms": 96, "positions_from_the_learned_potential_A": [[-1.83, 7.27, 7.05], [-4.73, 1.36, 8.1], [-4.73, 5.89, 8.1], [-3.36, 3.63, 8.81], [-0.99, 7.27, 8.58], [-2.16, 6.01, 9.29], [-2.16, 1.25, 9.28], [-1.01, 3.63, 10.12], [-0.25, 7.27, 10.25], [-3.97, 4.87, 11.21], [-3.97, 2.39, 11.21], [-2.71, 7.27, 11.72], [-0.31, 3.63, 11.81], [-1.47, 2.39, 12.36], [-1.47, 4.88, 12.36], [-0.37, 0.0, 13.23], [-4.39, 3.64, 13.45], [-3.29, 1.25, 14.29], [-3.29, 6.02, 14.29], [-2.04, 3.64, 14.88], [-4.45, 0.0, 14.88], [-0.8, 6.02, 15.47], [-0.8, 1.25, 15.47], [-4.5, 3.64, 16.31], [-3.71, 0.0, 16.53], [-2.61, 4.89, 17.37], [-2.61, 2.38, 17.37], [-1.36, 0.0, 17.96], [-3.77, 3.64, 17.96], [-0.11, 2.38, 18.54], [-0.11, 4.89, 18.54], [-3.82, 0.0, 19.39], [-3.03, 3.64, 19.61], [-1.97, 1.32, 20.4], [-1.91, 6.11, 20.56], [-0.65, 3.65, 21.02], [-3.11, 0.08, 21.04], [-4.2, 6.07, 21.7], [-4.33, 1.29, 21.52], [-2.96, 3.65, 22.46], [-2.43, 0.29, 22.71], [-1.37, 5.32, 23.63], [-0.95, 2.91, 23.68], [-4.9, 7.25, 24.13], [-2.38, 3.93, 24.15], [-3.13, 2.44, 24.8], [-3.8, 4.92, 24.45], [-1.89, 4.37, 25.88], [-6.64, 7.27, 7.05], [-9.54, 1.36, 8.1], [-9.54, 5.89, 8.1], [-8.17, 3.63, 8.81], [-5.81, 7.27, 8.58], [-6.97, 6.01, 9.29], [-6.97, 1.25, 9.28], [-5.83, 3.63, 10.12], [-5.06, 7.27, 10.25], [-8.78, 4.87, 11.21], [-8.78, 2.39, 11.21], [-7.52, 7.27, 11.72], [-5.12, 3.63, 11.81], [-6.29, 2.39, 12.36], [-6.29, 4.88, 12.36], [-5.18, 0.0, 13.23], [-9.21, 3.64, 13.45], [-8.1, 1.25, 14.29], [-8.1, 6.02, 14.29], [-6.85, 3.64, 14.88], [-9.26, 0.0, 14.88], [-5.61, 6.02, 15.47], [-5.61, 1.25, 15.47], [-9.32, 3.64, 16.31], [-8.52, 0.0, 16.53], [-7.42, 4.89, 17.37], [-7.42, 2.38, 17.37], [-6.17, 0.0, 17.96], [-8.58, 3.64, 17.96], [-4.93, 2.38, 18.54], [-4.93, 4.89, 18.54], [-8.63, 0.0, 19.39], [-7.84, 3.64, 19.61], [-6.85, 1.3, 20.51], [-6.7, 6.07, 20.46], [-5.5, 3.68, 21.05], [-7.94, 7.25, 21.05], [-8.98, 5.89, 21.6], [-9.21, 1.13, 21.64], [-7.78, 3.14, 22.73], [-7.23, 7.26, 22.7], [-6.35, 4.84, 23.91], [-5.52, 2.52, 23.49], [-0.22, 0.47, 24.27], [-6.95, 3.22, 24.34], [-7.4, 1.5, 24.81], [-8.41, 3.82, 25.08], [-5.84, 3.04, 25.88], [-3.87, 0.12, 46.71], [-2.97, 2.33, 45.7], [-3.02, 6.17, 45.45], [-4.38, 4.62, 45.64], [-2.12, 4.84, 44.16], [-3.71, 7.25, 43.89], [-4.55, 4.89, 42.53], [-1.37, 3.7, 42.57], [-2.98, 2.49, 42.57], [-3.77, 0.06, 41.09], [-2.17, 4.91, 41.09], [-2.97, 2.49, 39.62], [-2.97, 6.12, 39.62], [-4.57, 4.91, 39.62], [-2.17, 4.91, 38.14], [-3.77, 0.06, 38.14], [-4.57, 4.91, 36.67], [-1.36, 3.7, 36.67], [-2.97, 2.49, 36.67], [-3.77, 0.06, 35.2], [-2.17, 4.91, 35.2], [-2.97, 2.49, 33.72], [-2.97, 6.12, 33.72], [-4.57, 4.91, 33.72], [-2.17, 4.91, 32.25], [-3.77, 0.06, 32.25], [-4.54, 4.9, 30.8], [-1.38, 3.69, 30.76], [-2.98, 2.51, 30.85], [-3.68, 0.07, 29.36], [-2.13, 4.85, 29.21], [-2.99, 2.39, 27.55], [-3.01, 6.15, 27.84], [-4.4, 4.71, 27.8], [-3.88, 0.05, 26.49], [-0.66, 2.54, 46.71], [-9.38, 4.75, 45.7], [-9.43, 1.32, 45.45], [-1.17, 7.05, 45.64], [-8.54, 7.26, 44.16], [-0.5, 2.4, 43.89], [-1.35, 0.05, 42.53], [-7.79, 6.12, 42.57], [-9.4, 4.92, 42.57], [-0.56, 2.49, 41.09], [-8.58, 0.06, 41.09], [-9.38, 4.91, 39.62], [-9.38, 1.28, 39.62], [-1.36, 0.06, 39.62], [-8.58, 0.06, 38.14], [-0.56, 2.49, 38.14], [-1.36, 0.06, 36.67], [-7.78, 6.12, 36.67], [-9.38, 4.91, 36.67], [-0.56, 2.49, 35.2], [-8.58, 0.06, 35.2], [-9.38, 4.91, 33.72], [-9.38, 1.28, 33.72], [-1.36, 0.06, 33.72], [-8.58, 0.06, 32.25], [-0.56, 2.49, 32.25], [-1.37, 0.02, 30.83], [-7.78, 6.11, 30.79], [-9.39, 4.88, 30.78], [-0.68, 2.38, 29.32], [-8.57, 7.26, 29.26], [-9.42, 4.6, 27.5], [-9.43, 1.21, 27.95], [-1.16, 6.91, 27.59], [-0.52, 1.98, 26.33], [-7.08, 4.97, 46.71], [-6.18, 7.17, 45.7], [-6.23, 3.75, 45.45], [-7.58, 2.2, 45.64], [-5.33, 2.42, 44.16], [-6.92, 4.83, 43.89], [-7.76, 2.47, 42.53], [-4.58, 1.27, 42.57], [-6.19, 0.07, 42.57], [-6.98, 4.91, 41.09], [-5.37, 2.49, 41.09], [-6.18, 0.06, 39.62], [-6.18, 3.7, 39.62], [-7.78, 2.49, 39.62], [-5.37, 2.49, 38.14], [-6.98, 4.91, 38.14], [-7.78, 2.49, 36.67], [-4.57, 1.28, 36.67], [-6.18, 0.06, 36.67], [-6.98, 4.91, 35.2], [-5.37, 2.49, 35.2], [-6.18, 0.06, 33.72], [-6.18, 3.7, 33.72], [-7.78, 2.49, 33.72], [-5.37, 2.49, 32.25], [-6.98, 4.91, 32.25], [-7.77, 2.51, 30.8], [-4.56, 1.3, 30.76], [-6.18, 0.1, 30.74], [-6.86, 4.83, 29.54], [-5.29, 2.47, 29.15], [-6.17, 0.11, 27.88], [-6.24, 3.87, 27.88], [-7.73, 2.41, 27.95], [-7.12, 5.32, 26.85]], "relaxed_positions_A": [[-1.83, 7.27, 7.05], [-4.73, 1.36, 8.1], [-4.73, 5.89, 8.1], [-3.36, 3.63, 8.81], [-0.99, 7.27, 8.58], [-2.16, 6.01, 9.29], [-2.16, 1.25, 9.28], [-1.01, 3.63, 10.12], [-0.25, 7.27, 10.25], [-3.97, 4.87, 11.21], [-3.97, 2.39, 11.21], [-2.71, 7.27, 11.72], [-0.31, 3.63, 11.81], [-1.47, 2.39, 12.36], [-1.47, 4.88, 12.36], [-0.37, 0.0, 13.23], [-4.39, 3.64, 13.45], [-3.29, 1.25, 14.29], [-3.29, 6.02, 14.29], [-2.04, 3.64, 14.88], [-4.45, 0.0, 14.88], [-0.8, 6.02, 15.47], [-0.8, 1.25, 15.47], [-4.5, 3.64, 16.31], [-3.71, 0.0, 16.53], [-2.61, 4.89, 17.37], [-2.61, 2.38, 17.37], [-1.36, 0.0, 17.96], [-3.77, 3.64, 17.96], [-0.11, 2.38, 18.54], [-0.11, 4.89, 18.54], [-3.82, 0.0, 19.39], [-3.03, 3.64, 19.61], [-1.97, 1.32, 20.41], [-1.91, 6.1, 20.56], [-0.64, 3.64, 21.03], [-3.11, 0.08, 21.04], [-4.2, 6.07, 21.69], [-4.33, 1.29, 21.5], [-2.97, 3.64, 22.45], [-2.44, 0.29, 22.71], [-1.37, 5.31, 23.6], [-0.96, 2.91, 23.66], [-4.91, 7.24, 24.11], [-2.39, 3.93, 24.14], [-3.13, 2.44, 24.79], [-3.8, 4.93, 24.44], [-1.89, 4.38, 25.86], [-6.64, 7.27, 7.05], [-9.54, 1.36, 8.1], [-9.54, 5.89, 8.1], [-8.17, 3.63, 8.81], [-5.81, 7.27, 8.58], [-6.97, 6.01, 9.29], [-6.97, 1.25, 9.28], [-5.83, 3.63, 10.12], [-5.06, 7.27, 10.25], [-8.78, 4.87, 11.21], [-8.78, 2.39, 11.21], [-7.52, 7.27, 11.72], [-5.12, 3.63, 11.81], [-6.29, 2.39, 12.36], [-6.29, 4.88, 12.36], [-5.18, 0.0, 13.23], [-9.21, 3.64, 13.45], [-8.1, 1.25, 14.29], [-8.1, 6.02, 14.29], [-6.85, 3.64, 14.88], [-9.26, 0.0, 14.88], [-5.61, 6.02, 15.47], [-5.61, 1.25, 15.47], [-9.32, 3.64, 16.31], [-8.52, 0.0, 16.53], [-7.42, 4.89, 17.37], [-7.42, 2.38, 17.37], [-6.17, 0.0, 17.96], [-8.58, 3.64, 17.96], [-4.93, 2.38, 18.54], [-4.93, 4.89, 18.54], [-8.63, 0.0, 19.39], [-7.84, 3.64, 19.61], [-6.85, 1.3, 20.51], [-6.69, 6.08, 20.44], [-5.5, 3.68, 21.06], [-7.94, 7.24, 21.05], [-8.96, 5.87, 21.57], [-9.2, 1.12, 21.64], [-7.79, 3.12, 22.72], [-7.22, 7.24, 22.69], [-6.33, 4.81, 23.87], [-5.53, 2.49, 23.47], [-0.27, 0.49, 24.27], [-6.95, 3.2, 24.33], [-7.41, 1.48, 24.8], [-8.4, 3.82, 25.07], [-5.84, 3.02, 25.86], [-3.87, 0.12, 46.68], [-2.96, 2.33, 45.67], [-3.01, 6.17, 45.42], [-4.37, 4.62, 45.61], [-2.12, 4.84, 44.13], [-3.7, 7.25, 43.87], [-4.55, 4.89, 42.5], [-1.36, 3.69, 42.54], [-2.97, 2.49, 42.54], [-3.76, 0.06, 41.06], [-2.16, 4.91, 41.06], [-2.96, 2.49, 39.59], [-2.96, 6.12, 39.59], [-4.57, 4.91, 39.59], [-2.16, 4.91, 38.11], [-3.76, 0.06, 38.11], [-4.57, 4.91, 36.64], [-1.36, 3.7, 36.64], [-2.96, 2.49, 36.64], [-3.76, 0.06, 35.17], [-2.16, 4.91, 35.17], [-2.96, 2.49, 33.69], [-2.96, 6.12, 33.69], [-4.57, 4.91, 33.69], [-2.16, 4.91, 32.22], [-3.76, 0.06, 32.22], [-4.53, 4.89, 30.76], [-1.37, 3.69, 30.73], [-2.97, 2.5, 30.83], [-3.68, 0.07, 29.32], [-2.14, 4.86, 29.19], [-2.98, 2.4, 27.53], [-3.0, 6.15, 27.81], [-4.4, 4.72, 27.78], [-3.86, 0.06, 26.47], [-0.66, 2.54, 46.68], [-9.38, 4.75, 45.67], [-9.43, 1.32, 45.42], [-1.16, 7.05, 45.61], [-8.53, 7.26, 44.13], [-0.49, 2.4, 43.87], [-1.34, 0.04, 42.5], [-7.78, 6.12, 42.54], [-9.39, 4.91, 42.54], [-0.56, 2.49, 41.06], [-8.58, 0.06, 41.06], [-9.38, 4.91, 39.59], [-9.38, 1.28, 39.59], [-1.36, 0.06, 39.59], [-8.58, 0.06, 38.11], [-0.56, 2.49, 38.11], [-1.36, 0.06, 36.64], [-7.77, 6.12, 36.64], [-9.38, 4.91, 36.64], [-0.56, 2.49, 35.17], [-8.58, 0.06, 35.17], [-9.38, 4.91, 33.69], [-9.38, 1.28, 33.69], [-1.36, 0.06, 33.69], [-8.58, 0.06, 32.22], [-0.56, 2.49, 32.22], [-1.37, 0.02, 30.8], [-7.78, 6.11, 30.76], [-9.38, 4.88, 30.75], [-0.67, 2.39, 29.29], [-8.56, 7.27, 29.24], [-9.42, 4.61, 27.52], [-9.42, 1.22, 27.92], [-1.15, 6.92, 27.59], [-0.52, 2.0, 26.33], [-7.07, 4.97, 46.68], [-6.17, 7.17, 45.67], [-6.22, 3.75, 45.42], [-7.58, 2.2, 45.61], [-5.33, 2.41, 44.13], [-6.91, 4.83, 43.87], [-7.75, 2.47, 42.5], [-4.57, 1.27, 42.54], [-6.18, 0.07, 42.54], [-6.97, 4.91, 41.06], [-5.37, 2.49, 41.06], [-6.17, 0.06, 39.59], [-6.17, 3.7, 39.59], [-7.77, 2.49, 39.59], [-5.37, 2.49, 38.11], [-6.97, 4.91, 38.11], [-7.77, 2.49, 36.64], [-4.57, 1.28, 36.64], [-6.17, 0.06, 36.64], [-6.97, 4.91, 35.17], [-5.37, 2.49, 35.17], [-6.17, 0.06, 33.69], [-6.17, 3.7, 33.69], [-7.77, 2.49, 33.69], [-5.37, 2.49, 32.22], [-6.97, 4.91, 32.22], [-7.76, 2.5, 30.77], [-4.56, 1.3, 30.73], [-6.18, 0.1, 30.71], [-6.87, 4.83, 29.51], [-5.29, 2.48, 29.13], [-6.16, 0.12, 27.85], [-6.24, 3.88, 27.85], [-7.72, 2.41, 27.92], [-7.11, 5.33, 26.82]], "largest_force_eV_per_A": 0.057}, "notes_on_the_results": {"warnings": ["BaGeF₆'s bare levels, and so the dipole, are those of its partly filled plane, and may be far from a real surface's. So may the line-up, where the crystals hardly bond.", "BaSnO₃'s bare levels, and so the dipole, are those of its partly filled plane, and may be far from a real surface's. So may the line-up, where the crystals hardly bond.", "The joined cell has rearranged, moving an atom of F in BaGeF₆ by 1.3 Å, and another search could end elsewhere."]}, "run_times": ["structure search with the learned potential PET-MAD and D3 (201 atoms): 847 s on 16 vCPUs (AMD EPYC).", "r²SCAN+rVV10 potentials and edges of a bulk crystal in our DFT code, 2 runs (5 to 8 atoms): 5 to 8 s each on 16 vCPUs (AMD EPYC).", "HSE06 band edges of a bulk crystal in our DFT code, 2 runs (5 to 8 atoms): 6 to 10 s each on 16 vCPUs (AMD EPYC, Intel Xeon).", "r²SCAN+rVV10 relaxation of a slab in our DFT code, 3 runs (96 to 201 atoms): 60 to 336 s each on 16 vCPUs (AMD EPYC, Intel Xeon).", "r²SCAN+rVV10 single point of a slab in our DFT code, 3 runs (96 to 201 atoms): 82 to 296 s each on 16 vCPUs (AMD EPYC, Intel Xeon)."]}